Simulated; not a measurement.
{"series": "Adsorption of Cl on the hydroxylated (100) faces of Si and Ge", "what_changes": "the share of Ge", "about": "These values are gathered from the members' own records, and the series may have further members that aren't given here. A pair of members is compared in the methods that have both. The methods disagree on it if two put it in opposite orders, each by more than any stated margin, and it's otherwise too close to tell if one is within that margin. Signs are counted likewise. A percentage is null where the mean size is within the margin. Agreement between methods doesn't show that they're right.", "quantities": [{"quantity": "adsorption energy, in eV", "methods_and_checks": ["Plane-wave PAW DFT, with one adsorbate in a periodic slab's cell. A learned potential proposed the poses, r²SCAN+rVV10 relaxed the best, and the other functionals took its lowest structure, which they relaxed again on metals and left as it was elsewhere, so another form may be lower in them. Each value is for the lowest structure found in which the adsorbate stays whole, counted from the clean slab and the free adsorbate, and is negative for binding. A member that reacted in every start, or in effect in its lowest structure, is missing. Reactions weren't searched for and no barrier was calculated, so a member with no remark on a lower product may be only metastable too. Members can also differ in their cell, as each one's coverage shows, and unlike surfaces in their slab's thickness and in how fully they're ended."], "members": [{"member": "Si(100)-(2×1), with one OH and one H on each dimer, and every OH on the same side of the row", "note": "0.8 per nm²; Cl bonded to the surface's Si at 2.10 Å, with 1 Si–Si bond of the slab opened; counted from a metastable form of the clean slab; its class is unchecked against measurements", "r²SCAN+rVV10": -2.21, "rev-vdW-DF2": -2.12, "RPBE-D3": -2.04, "HSE06-D3": -2.16, "ωB97M-V": -2.07}, {"member": "Si₀.₅Ge₀.₅(100), with OH on each dimer's Si and H on its Ge, on alternate sides of the row", "note": "0.8 per nm²; Cl bonded to the surface's Si at 2.08 Å, with 1 Ge–Si bond of the slab opened; its class is unchecked against measurements", "r²SCAN+rVV10": -2.36, "rev-vdW-DF2": -2.28, "RPBE-D3": -2.22, "HSE06-D3": -2.31, "ωB97M-V": -2.29}, {"member": "Ge(100)-(2×1), with one OH and one H on each dimer, and every OH on the same side of the row", "note": "0.8 per nm²; Cl partly bonded to the surface's Ge at 2.88 Å, hydrogen-bonded, reaching below the outermost atoms; this state may have a partly filled band, so its energy may depend more than usual on the coverage; its class is unchecked against measurements; its own record has a doubt", "r²SCAN+rVV10": -2.07, "rev-vdW-DF2": -2.29, "RPBE-D3": -2.11, "HSE06-D3": -1.79}], "agreement": {"margin": 0.05, "all methods": {"on_each_member's_sign": {"agree": 3, "disagree": 0}, "on_each_pair's_order": {"agree": 1, "disagree": 1, "too_close_to_tell": 1}}, "rev-vdW-DF2 against r²SCAN+rVV10": {"on_each_member's_sign": {"agree": 3, "disagree": 0}, "on_each_pair's_order": {"agree": 1, "disagree": 1, "too_close_to_tell": 1}, "mean_difference": -0.0167, "mean_absolute_difference_as_percent_of_the_mean_size": 5.9, "mean_absolute_difference_in_changes_between_members_as_percent_of_their_mean_size": 106.9}, "RPBE-D3 against r²SCAN+rVV10": {"on_each_member's_sign": {"agree": 3, "disagree": 0}, "on_each_pair's_order": {"agree": 2, "disagree": 1}, "mean_difference": 0.09, "mean_absolute_difference_as_percent_of_the_mean_size": 5.3, "mean_absolute_difference_in_changes_between_members_as_percent_of_their_mean_size": 72.4}, "HSE06-D3 against r²SCAN+rVV10": {"on_each_member's_sign": {"agree": 3, "disagree": 0}, "on_each_pair's_order": {"agree": 3, "disagree": 0}, "mean_difference": 0.127, "mean_absolute_difference_as_percent_of_the_mean_size": 5.7, "mean_absolute_difference_in_changes_between_members_as_percent_of_their_mean_size": 79.3}, "ωB97M-V against r²SCAN+rVV10": {"on_each_member's_sign": {"agree": 2, "disagree": 0}, "on_each_pair's_order": {"agree": 1, "disagree": 0}, "mean_difference": 0.105, "mean_absolute_difference_as_percent_of_the_mean_size": 4.6, "mean_absolute_difference_in_changes_between_members_as_percent_of_their_mean_size": 46.7}}}]}